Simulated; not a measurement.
{"formula": "YNi2GaSi", "space_group": "P4/nmm", "property": "orbital make-up of the electronic states", "method": {"name": "r²SCAN, with Löwdin's projections of the states", "program": "our DFT code", "known_error": "In our tests on 61 crystals, our DFT code and VASP agreed within 0.05 eV on a centre and 1 point on a share nine times in ten, but another choice of orbitals often changes a share by 10 to 60% of itself, and typically moves a centre by 0.1 eV, or by 0.3 for an early metal's d and 0.7 for a metal's p."}, "notes": ["Our DFT code projects the states on free atoms' orbitals, made orthogonal by Löwdin's method, and our own script averages over energy, so counts and shares are approximate.", "A shell's centre is the mean energy of the middle 80% of its filled states, over all its element's atoms, and its marks are the means around their 10% and 90% points. Its count includes its share of the bonds, so a formally empty shell has one too.", "Energies are from the Fermi level, and states are counted down to −12 eV, or −17 for Y 4d, Ga 4s, Ga 4p and Si 3p. A shell may have gaps between its marks, so its centre is a mean and needn't be a level. Weight in a distant band can pull a mark far out, and the centre too.", "Densities of states are of both spins, and are converged to about 5%, except beside narrow peaks and in dips. Those at the Fermi level are averaged over about 0.1 eV, so beside a steep edge they take in its tail.", "The rest of the states lies in shells that aren't named, such as most elements' outer s, or in no orbital, as between the atoms. Most metals' empty p shells aren't projected on, so their neighbours' counts and shares take in part of that weight.", "The d shell of Y is wide enough to take in part of the neighbours' states, so its weight in the filled states and at the Fermi level can be too high."], "values": {"filled_shells": {"Y 4d": {"electrons_per_atom": 2.1, "centre_eV": -2.68, "lower_mark_eV": -7.4, "upper_mark_eV": -0.3}, "Ni 3d": {"electrons_per_atom": 8.9, "centre_eV": -2.14, "lower_mark_eV": -3.6, "upper_mark_eV": -1.0}, "Ga 4s": {"electrons_per_atom": 1.1, "centre_eV": -6.76, "lower_mark_eV": -9.6, "upper_mark_eV": -2.7}, "Ga 4p": {"electrons_per_atom": 2.4, "centre_eV": -3.22, "lower_mark_eV": -7.7, "upper_mark_eV": -0.4}, "Si 3p": {"electrons_per_atom": 3.1, "centre_eV": -3.48, "lower_mark_eV": -5.2, "upper_mark_eV": -0.8}}, "states_at_the_fermi_level_per_eV_per_atom": 0.6, "mean_states_per_eV_per_atom_in_ranges_from_the_fermi_level": {"−1.5 to 0 eV": 0.69, "−0.3 to 0 eV": 0.78, "0 to 0.3 eV": 0.53, "0 to 1.5 eV": 0.39}, "shares_at_the_fermi_level_percent": {"Ni 3d": 40, "Y 4d": 24, "Ga 4p": 14, "Si 3p": 14, "Ga 4s": 1, "the rest": 8}, "states_at_the_fermi_level_per_eV_per_atom_of_its_element": {"Y 4d": 0.71, "Ni 3d": 0.6, "Ga 4s": 0.029, "Ga 4p": 0.42, "Si 3p": 0.42}}, "structure": {"origin_choice": 2, "cell": {"a": 3.972, "c": 9.684}, "sites": [["Y", "2c", 0.25, 0.25, 0.2456], ["Ni", "2a", 0.75, 0.25, 0], ["Ni", "2c", 0.25, 0.25, 0.6437], ["Ga", "2b", 0.75, 0.25, 0.5], ["Si", "2c", 0.25, 0.25, 0.8762]], "relaxed_in": "r²SCAN", "starting_structure": "a guess, made by putting other elements into another crystal's structure, and relaxing or resizing it with learned potentials"}, "ground_state": {"method": "r²SCAN", "program": "our DFT code", "energy_above_hull_meV_per_atom": 0, "magnetic_order": "none"}, "notes_on_the_results": {"notes": ["Within 1.5 eV of the Fermi level the density of states, per eV and atom and averaged over about 0.1 eV, is highest (1.26) at the lower end of that range. Within 1.5 eV of the Fermi level it is lowest (0.29) at +1.05 eV."]}, "run_times": {"this_property": ["Our DFT code, r²SCAN single point with density of states (10 atoms, 324 k-points, 2,023-point k-mesh for the density of states): 14 s on 16 vCPUs (AMD EPYC)."]}}